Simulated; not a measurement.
{"reaction": "Rh(EtCp) + HCl → RhH(EtCp)Cl", "what": "Oxidative addition in the gas: the metal inserts into the Cl–H bond of HCl.", "abbreviations": {"EtCp": "ethylcyclopentadienyl, C7H9"}, "about": "One reaction of two uncharged molecules in the gas. The first is a precursor for atomic layer or chemical vapour deposition, a fragment of one or the product of its earlier exchanges, and the other a co-reactant, etchant, by-product or radical that it may meet. Such reactions run where doses overlap, and are only analogues of those on a surface. The reaction was listed by rule, so the same pair may react faster in another way, and its molecules may never have been made. Each is taken as a monomer, though some, such as BH3 and many of Al's, dimerise. Formulas show which atoms are joined, and no multiple bonds.", "method": {"program": "PySCF 2.15.1, in Gaussian basis sets with density fitting. Elements beyond Kr have scalar-relativistic core potentials, and lighter ones no relativity.", "search": "The learned potential OrbMol-v2 searched each molecule's shapes, conformers and spins. It sought the path from random guesses with the bonds half made, and by drawing the free molecules together, and followed each saddle down on both sides. Isomers of one complex are taken to interconvert freely.", "structures": "The lowest few forms of each molecule and the lowest path's saddles were relaxed in ωB97X-D3(BJ), in def2-TZVP with def2-SVP on C and H. So were that path's intermediates, and the reactants' complex and the deepest one where the potential binds them by over 34 kJ/mol, in one whole spin. That functional also gave the harmonic vibrations (by finite differences), the dipoles, the Mayer bond orders and the Hirshfeld charges, whose free atoms are spherical, spin-restricted Hartree–Fock ones.", "energies": "Single points on those structures in def2-TZVPD, with no counterpoise correction. ωB97M-V is the main method, and each molecule has the spin that is lowest in it. Open shells are unrestricted, and so is a singlet saddle, pair's complex or molecule with a partly filled d shell, where ωB97X-D3(BJ) finds that lower. Those states were tested for stability only in that functional, from which the others start. The d⁰ molecules of Cr, Ru and Os were tested too, unless a doubt says otherwise, but are taken as open shells only where all four functionals prefer that by 8 kJ/mol or more, since exact exchange favours it. Other singlet molecules are restricted and untested. r²SCAN has no exact exchange, and usually puts barriers too low. Spin–orbit coupling is left out, but for the levels of free O, OH and halogen atoms, which are from separate first-order PBE0 runs in our DFT code.", "CCSD(T)": "On restricted Hartree–Fock orbitals with a frozen core, in def2-TZVPP, plus MP2's change on going to def2-QZVPP. It isn't extrapolated to a complete basis. Transition metals' outer s and p shells, and the d shells of Ga to Br and In to I, are correlated in these valence bases with no counterpoise correction, which overbinds their saddles and complexes (by up to 26 kJ/mol, or 39%, in a few tests in MP2).", "thermal_terms": "Ideal gases at 1 bar, of rigid rotors with unscaled harmonic vibrations, each in one conformer. The entropy of modes under about 100 cm⁻¹ is damped by Grimme's formula. All the methods share these terms.", "rates": "Transition-state theory from the free reactants over each saddle, with Eckart's tunnelling. That is in series with their meeting, as hard spheres 5 Å across, and with the products' parting, by detailed balance with such a meeting (or for a single product, with its falling apart at kT/h). They're forward rates, in the limit of high pressure, with any complex in a steady state. An error of 10 kJ/mol changes one eightfold at 300 °C. The shared entropies' error can be tenfold too, and isn't in the spread."}, "known_errors": ["Against measurements on small molecules, ωB97M-V missed three of our five marks. Its reaction enthalpies are off by 7 kJ/mol on average (8%) in 27 cases with no transition metal, which passed, and by 20 (24%) in 14 with one, which missed. Its 16 rates of abstraction are off threefold on average, which passed. Its 12 other rates are off twentyfold, and their changes between like cases by 106%, which missed. The worst are its only two of transition metals: Ti(NMe2)4 with NH3 is ten million times too slow, for no known reason, and Fe(CO)4 with H2, which changes spin, 20,000 times too fast. Its 20 activation energies are off by 7 kJ/mol (42%), which missed. In that order CCSD(T), which lacks that Ti case, is off by 6%, 16%, elevenfold, eightfold and 21%. Four more cases have no calculated rate. Nearly all the rates are of silanes and germanes, and none is of Mo, W, Ru, Rh or Ir, nor of an exchange between centres, a silylation, an addition to an oxo or a transfer of O.", "In 47 random cases with a rate, most of them small, a separate search from other random starts gave one over ten times higher in 1 (2%), by 300,000 times, and over ten times lower in 2.", "DFT refines only the potential's lowest saddle for a stage, unless that fails. "], "molecules": {"Rh(EtCp)": {"spin": "triplet", "other_spins_over_it_kJ_mol": {"singlet, as one determinant that mixes spins (⟨S²⟩ is 1.00 in ωB97M-V), so the pure spin's gap can be twice this": {"ωB97M-V": 26.9, "PW6B95-D3(BJ)": 24.5, "PBE0-D3(BJ)": 25.5, "r²SCAN-D4": 23.7}}, "charges_e": ["Rh +0.23"], "dipole_D": 1.5, "symmetry_number": 1}, "HCl": {"spin": "singlet", "reacting_bonds": ["Cl–H 1.28 Å, order 0.99"], "charges_e": ["Cl -0.13"], "dipole_D": 1.26, "symmetry_number": 1}, "RhH(EtCp)Cl": {"spin": "singlet", "reacting_bonds": ["Rh–Cl 2.26 Å, order 0.85", "Rh–H 1.55 Å, order 0.91"], "charges_e": ["Rh +0.31"], "dipole_D": 6.18, "symmetry_number": 1}}, "the_parted_bond_in_the_product": "Cl–H 2.67 Å, order 0.03", "reaction_enthalpy_at_298_K_kJ_mol": {"ωB97M-V": -187.4, "PW6B95-D3(BJ)": -194.8, "PBE0-D3(BJ)": -202.2, "r²SCAN-D4": -245.0, "CCSD(T)": -223.9, "range": "57.6 kJ/mol, 27% of their mean size", "signs": "agree"}, "of_which_zero_point_kJ_mol": 10.7, "reaction_entropy_at_298_K_J_mol_K": -160.3, "ωB97M-V_reaction_free_energy_at_1_bar_kJ_mol": {"100 °C": -127.3, "200 °C": -110.7, "300 °C": -94.2, "400 °C": -77.7}, "paths": [{"whole_spin": "singlet", "tries": 88, "path": "The lowest found. A lower one may exist.", "stages": [{"no_saddle_in_DFT": "On the potential the free reactants can fall together into the product with no barrier. ωB97X-D3(BJ) single points at 24 places on that approach, from +47 to -199 kJ/mol over those molecules in their lowest spins, rise by 4 kJ/mol, so there may be a barrier of up to about that, but a search from their top found no saddle of this reaction."}]}, {"whole_spin": "triplet", "tries": 100, "path": "The lowest found. A lower one may exist.", "stages": [{"no_barrier": "On the potential the free reactants can fall together into the product with no barrier. ωB97X-D3(BJ) single points at 22 places on that approach, from +3 to -138 kJ/mol over those molecules in their lowest spins, show none over 4 kJ/mol, though one between two of them wouldn't show, and that functional and basis tend to bind more than ωB97M-V does."}], "lowest_complexes_found": [{"what": "the reactants' complex", "enthalpy_over_the_free_reactants_at_298_K_kJ_mol": {"ωB97M-V": -46.7, "PW6B95-D3(BJ)": -47.5, "PBE0-D3(BJ)": -53.5, "r²SCAN-D4": -67.5, "range": "20.8 kJ/mol, 39% of their mean size", "signs": "agree"}, "entropy_at_298_K_J_mol_K": -123.2, "parting": ["Cl–H 1.29 Å, order 0.94"], "forming": ["Rh–Cl 2.44 Å, order 0.37", "Rh–H 3.09 Å, order 0.00"], "charge_on_the_first_reactants_atoms_e": -0.16, "spin_on_them": 1.94}]}], "rates": {"whole_spin": "singlet", "no_saddle": "The methods enter only by the reaction's free energy, so their agreement says nothing of the rate's error.", "°C": [100, 200, 300, 400], "log10_rate_constant_cm3_per_molecule_and_s": {"hard spheres": [-9.4, -9.3, -9.3, -9.3]}, "ωB97M-V_log10_chance_per_collision": [0.0, 0.0, 0.0, 0.0], "ωB97M-V_limited_at_300_°C_by": "the reactants' meeting, so this is only a ceiling, and the need to line up can make the real rate far lower"}, "doubts": ["A single product has to lose its energy in collisions, so at a reactor's low pressure the rate can be far lower, or the product may fall apart in another way.", "Some of these results are doubtful; see the notes after them."], "notes_on_the_results": {"doubts": ["A stage of the singlet path has no saddle in DFT, and its rate takes that stage to be no bottleneck.", "The rate is the singlet path's, which the reactants in their lowest spins can reach only by a change of spin. That crossing wasn't calculated, and can make it far slower."]}, "run_times": ["search over shapes, conformers and spins, with the learned potential OrbMol-v2, 3 runs (2 to 19 atoms): 10 to 150 s each on 4 vCPUs (AMD EPYC).", "ωB97X-D3(BJ) relaxations and vibrations, and single points in four functionals, in PySCF, 2 runs (17 to 19 atoms): 2,023 to 2,721 s each on 16 vCPUs (AMD EPYC).", "ωB97X-D3(BJ) relaxations and vibrations, and single points in four functionals, in PySCF (2 atoms): 8 s on 4 vCPUs (AMD EPYC).", "search for a reaction's path, with the learned potential OrbMol-v2, 2 runs (19 atoms): 458 to 561 s each on 16 vCPUs (AMD EPYC).", "ωB97X-D3(BJ) single points along a path, and a saddle search from its top, in PySCF (19 atoms): 2,457 s on 8 vCPUs (AMD EPYC).", "ωB97X-D3(BJ) single points along a path, in PySCF (19 atoms): 1,414 s on 8 vCPUs (AMD EPYC).", "ωB97X-D3(BJ) relaxation of a complex, its vibrations, and single points in four functionals, in PySCF (19 atoms): 3,075 s on 8 vCPUs (Intel Xeon).", "CCSD(T) in a triple-zeta basis, and MP2 in that and a quadruple-zeta one, in PySCF, 2 runs (17 to 19 atoms): 5,064 to 18,105 s each on 32 vCPUs (AMD EPYC).", "CCSD(T) in a triple-zeta basis, and MP2 in that and a quadruple-zeta one, in PySCF (2 atoms): 4 s on 4 vCPUs (AMD EPYC)."]}